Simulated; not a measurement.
{"subject": "Diffusion of Mg along the coincidence interface of Rh(111) with N-terminated TiN(111)", "series": ["Solutes and the host's own atoms diffusing along the coincidence interface of Rh(111) with N-terminated TiN(111), in which the moving element changes", "Diffusion of Mg along interfaces of Rh (fcc), in which the liner or cap changes"], "method": "Plane-wave PAW r²SCAN, at a cutoff of 510 eV, with no spin–orbit coupling, zero-point energy, tunnelling or entropy. The periodic cell has 187 sites and one defect, 10.7 Å from its images. Its size is fixed, as are the atoms at its second interface, 12.7 Å away through the Rh and 9.0 Å on the other side. The perfect crystal's cell has 108 sites, and meshes that are about as dense. A learned potential proposed the defect's forms and the hops between them, some of several atoms at once, from 4.5 Å into the Rh, where heights are negative, to 1.0 Å beyond the interface. The guest wasn't tried on the sites of the TiN or inside that, where it may lie lower. An optimiser of ours then relaxed on r²SCAN's forces the forms that might be lowest, and the forms and saddles of the lowest routes, aiming at 0.03 eV/Å, on 4 k-points and with a Gaussian smearing of 0.25 eV. Those runs had no spin. It passed by those of the host's hops that the potential, corrected by the case's DFT results, put about 0.3 eV or more under their route's top. Hops in which atoms pass from site to site in a ring round the cell were left out. Each relaxed hop was traced from end to end, in steps that move no atom by more than about 1 Å, so a short one may have no points but its ends and its top. No frequencies were calculated. Each energy is a single point on 25 k-points, with a search for lower electronic states, extrapolated from a smearing of 0.15 eV. There the program solves a few k-points and interpolates to the rest, and the search's trials take a coarser mesh. The other methods are such single points on r²SCAN's deciding structures, on 25 k-points, scaled to their own volume of Rh: PBEsol (480 eV, lengths × 0.9943) and RPBE (480 eV, lengths × 1.0142). Lengths, charges and moments are r²SCAN's. A route is a chain of hops that carries Mg on without end, at least partly along the named direction, and its migration barrier is its highest point over that defect's lowest form. A guest and its vacancy or extra atom travel together, within about half the cell's width, so routes on which they part are left out. Each activation energy counts from the lowest state in its own cell, so where the interface binds the mover it can have a higher one than the crystal and still carry more. An activation energy adds the cost of forming that defect from the lowest state of Mg in the same cell, with the host's atoms taken from or given to the perfect crystal.", "known_errors": "In random cases without a gap, a second search, twice as hard and on another potential, changed the easiest direction's value by 0.03 eV on average (2% of the mean value), and by over 0.1 eV in 4 of 32, and the other direction's by 0.02 eV on average (1% of the mean value), and by over 0.1 eV in 3 of 32. In tests, mostly of metals' grain boundaries, a new search in a cell of about twice the area changed the easiest direction's value by 0.15 eV on average (8% of the mean value), and by over 0.1 eV in 7 of 12, and the other direction's by 0.13 eV on average (6% of the mean value), and by over 0.1 eV in 3 of 11. One ordered boundary or interface at 0 K isn't a real one, which is more disordered and has many routes.", "lab_check": "This sort missed its lab check, of activation energies along wires' interfaces. Differences between liners or caps were off by 0.39 eV, or 128% of their measured size. Real liners and caps are often amorphous, and ours are crystals.", "clean_interface": {"method": "r²SCAN", "surface_cells_of_wire_and_partner": [16, 13], "angle_between_their_shortest_lattice_vectors_deg": 13.9, "wire_strain_percent": 0, "partner_principal_strains_percent": [-0.4, -0.4], "wire_thickness_A": 12.7, "partner_thickness_A": 8.9, "wire_atoms_in_a_full_layer": 16, "wire_atoms_added_at_the_interface": 0, "wires_outer_layers": [{"atoms": 16, "spacing_from_the_partners_first_layer_A": 1.83}], "pairs_across_the_interface": {"Rh-N": {"shortest_A": 1.98, "within_2.56_A": {"pairs_per_nm2": 19.0, "mean_A": 2.12}}, "Rh-Ti": {"shortest_A": 2.86, "within_3.62_A": {"pairs_per_nm2": 33.0, "mean_A": 3.22}}}, "work_of_separation_J_m2": 2.13, "work_of_parting_one_layer_within_the_wire_J_m2": 4.41, "found_by": "learned potentials' searches over translations and the number of the wire's atoms, with the lowest forms relaxed in r²SCAN. The orientation and termination were chosen, and the interface was kept sharp."}, "in_the_perfect_crystal": [{"defect": "Mg on a site", "searched": {"PET-MAD": {"starts": 5, "forms": 1}, "r²SCAN": {"forms": 1}}, "forms": [{"form": "A", "Mg": {"neighbours_A": {"Rh": [2.7, 2.7, 2.7, 2.7, 2.7, 2.7, 2.7, 2.7, 2.7, 2.7, 2.7, 2.7]}, "next_atom_beyond_those_A": 3.78, "Voronoi_volume_A3": 14.0, "from_the_nearest_Rh_site_A": 0.0, "Bader_charge_e": 1.62}, "over_the_lowest_form_eV": {"r²SCAN": 0.0}}], "lowest_form_over_the_lowest_state_of_Mg_here_eV": {"r²SCAN": 0.0, "PBEsol": 0.0, "RPBE": 0.0}}, {"defect": "Mg in place of Rh, with one Rh vacancy", "searched": {"PET-MAD": {"starts": 20, "forms": 7, "paths": 19}, "r²SCAN": {"forms": 6, "paths": 2, "further_tops_looked_at": 5}}, "forms": [{"form": "A", "Mg": {"neighbours_A": {"Rh": [2.69, 2.69, 2.69, 2.69, 2.71, 2.71, 2.72, 2.72, 2.72, 2.72, 2.73, 2.76]}, "next_atom_beyond_those_A": 3.75, "Voronoi_volume_A3": 14.1, "from_the_nearest_Rh_site_A": 0.04, "Bader_charge_e": 1.62}, "emptiest_Rh_site_before_it_was_emptied": {"neighbours_A": {"Rh": [2.69, 2.69, 2.69, 2.69, 2.69, 2.69, 2.69, 2.69, 2.69, 2.69, 2.69, 2.69]}, "next_atom_beyond_those_A": 3.8, "Voronoi_volume_A3": 13.7}, "nearest_atom_to_that_site_now_A": 2.61, "Mg_to_that_A": 5.33, "over_the_lowest_form_eV": {"r²SCAN": 0.0}}, {"form": "B", "Mg": {"neighbours_A": {"Rh": [2.66, 2.66, 2.66, 2.66, 2.69, 2.69, 2.76, 2.76, 2.76, 2.76, 2.82]}, "next_atom_beyond_those_A": 3.64, "Voronoi_volume_A3": 15.4, "from_the_nearest_Rh_site_A": 0.14, "Bader_charge_e": 1.61}, "emptiest_Rh_site_before_it_was_emptied": {"neighbours_A": {"Rh": [2.69, 2.69, 2.69, 2.69, 2.69, 2.69, 2.69, 2.69, 2.69, 2.69, 2.69, 2.69]}, "next_atom_beyond_those_A": 3.8, "Voronoi_volume_A3": 13.7}, "nearest_atom_to_that_site_now_A": 2.55, "Mg_to_that_A": 2.55, "over_the_lowest_form_eV": {"r²SCAN": 0.04}}, {"form": "C", "Mg": {"neighbours_A": {"Rh": [2.7, 2.7, 2.7, 2.7, 2.7, 2.7, 2.7, 2.7, 2.7, 2.7, 2.71, 2.71]}, "next_atom_beyond_those_A": 3.78, "Voronoi_volume_A3": 14.0, "from_the_nearest_Rh_site_A": 0.0, "Bader_charge_e": 1.62}, "emptiest_Rh_site_before_it_was_emptied": {"neighbours_A": {"Rh": [2.69, 2.69, 2.69, 2.69, 2.69, 2.69, 2.69, 2.69, 2.69, 2.69, 2.69, 2.69]}, "next_atom_beyond_those_A": 3.8, "Voronoi_volume_A3": 13.7}, "nearest_atom_to_that_site_now_A": 2.64, "Mg_to_that_A": 6.58, "over_the_lowest_form_eV": {"r²SCAN": 0.08}}, {"form": "D", "Mg": {"neighbours_A": {"Rh": [2.69, 2.69, 2.7, 2.7, 2.7, 2.71, 2.71, 2.71, 2.71, 2.71, 2.72, 2.72]}, "next_atom_beyond_those_A": 3.78, "Voronoi_volume_A3": 14.0, "from_the_nearest_Rh_site_A": 0.01, "Bader_charge_e": 1.61}, "emptiest_Rh_site_before_it_was_emptied": {"neighbours_A": {"Rh": [2.69, 2.69, 2.69, 2.69, 2.69, 2.69, 2.69, 2.69, 2.69, 2.69, 2.69, 2.69]}, "next_atom_beyond_those_A": 3.8, "Voronoi_volume_A3": 13.7}, "nearest_atom_to_that_site_now_A": 2.63, "Mg_to_that_A": 4.65, "over_the_lowest_form_eV": {"r²SCAN": 0.08}}], "lowest_form_over_the_lowest_state_of_Mg_here_eV": {"r²SCAN": 1.74, "PBEsol": 1.97, "RPBE": 1.64}, "main_hops": [{"hop": 1, "between_forms": ["B", "B"], "atoms_that_move_A": [["Mg", 2.4]], "Mg_at_the_top": {"neighbours_A": {"Rh": [2.46, 2.47, 2.47, 2.47]}, "next_atom_beyond_those_A": 2.95, "Voronoi_volume_A3": 17.4, "Bader_charge_e": 1.6}, "top_over_its_two_ends_eV": {"r²SCAN": [0.67, 0.67]}, "top_over_the_lowest_form_eV": {"r²SCAN": 0.71}}, {"hop": 2, "between_forms": ["B", "D"], "atoms_that_move_A": [["Rh", 2.59]], "Rh_at_the_top": {"neighbours_A": {"Rh": [2.46, 2.46, 2.47, 2.47, 2.87, 2.91, 2.93, 2.93]}, "next_atom_beyond_those_A": 3.41, "Voronoi_volume_A3": 17.2, "Bader_charge_e": 0.05}, "top_over_its_two_ends_eV": {"r²SCAN": [1.81, 1.77]}, "top_over_the_lowest_form_eV": {"r²SCAN": 1.85}}], "lowest_route_in_any_direction": {"hops_in_a_repeat": 7, "repeat_A": 2.69, "highest_hop": 2, "migration_barrier_eV": {"r²SCAN": 1.85, "PBEsol": 1.95, "RPBE": 1.68}}}, {"defect": "Mg as an interstitial, or on a site beside an interstitial Rh atom", "not_calculated": "The learned potential put this defect's forms, and any routes that it found, over 1 eV above another's."}], "at_the_interface": [{"defect": "Mg on a site", "searched": {"PET-MAD": {"starts": 28, "forms": 12}, "r²SCAN": {"forms": 2}}, "forms": [{"form": "A", "Mg": {"height_A": -0.64, "neighbours_A": {"N": [2.14, 2.36, 2.37]}, "next_atom_beyond_those_A": 2.61, "Voronoi_volume_A3": 12.8, "from_the_nearest_Rh_site_A": 0.4, "Bader_charge_e": 1.67}, "over_the_lowest_form_eV": {"r²SCAN": 0.0}}], "lowest_form_over_the_lowest_state_of_Mg_here_eV": {"r²SCAN": 0.0, "PBEsol": 0.0, "RPBE": 0.0}}, {"defect": "Mg in place of Rh, with one Rh vacancy", "searched": {"PET-MAD": {"starts": 292, "forms": 265, "paths": 182}, "r²SCAN": {"forms": 19, "paths": 12, "further_tops_looked_at": 3}}, "forms": [{"form": "A", "Mg": {"height_A": -0.62, "neighbours_A": {"N": [2.19, 2.24, 2.31]}, "next_atom_beyond_those_A": 2.6, "Voronoi_volume_A3": 13.8, "from_the_nearest_Rh_site_A": 0.51, "Bader_charge_e": 1.67}, "emptiest_Rh_site_before_it_was_emptied": {"height_A": -0.86, "neighbours_A": {"N": [2.24, 2.27]}, "next_atom_beyond_those_A": 2.58, "Voronoi_volume_A3": 12.8}, "nearest_atom_to_that_site_now_A": 2.25, "Mg_to_that_A": 2.37, "over_the_lowest_form_eV": {"r²SCAN": 0.0}}, {"form": "B", "Mg": {"height_A": -0.7, "neighbours_A": {"N": [2.14, 2.24]}, "next_atom_beyond_those_A": 2.57, "Voronoi_volume_A3": 13.7, "from_the_nearest_Rh_site_A": 0.39, "Bader_charge_e": 1.66}, "emptiest_Rh_site_before_it_was_emptied": {"height_A": -0.93, "neighbours_A": {"N": [2.14]}, "next_atom_beyond_those_A": 2.58, "Voronoi_volume_A3": 13.0}, "nearest_atom_to_that_site_now_A": 2.13, "Mg_to_that_A": 2.42, "over_the_lowest_form_eV": {"r²SCAN": 0.06}}, {"form": "C", "Mg": {"height_A": -0.7, "neighbours_A": {"N": [2.09, 2.43, 2.44], "Rh": [2.64, 2.66, 2.67, 2.74, 2.8]}, "next_atom_beyond_those_A": 2.84, "Voronoi_volume_A3": 13.7, "from_the_nearest_Rh_site_A": 0.31, "Bader_charge_e": 1.66}, "emptiest_Rh_site_before_it_was_emptied": {"height_A": -0.93, "neighbours_A": {"N": [2.14]}, "next_atom_beyond_those_A": 2.58, "Voronoi_volume_A3": 13.0}, "nearest_atom_to_that_site_now_A": 2.18, "Mg_to_that_A": 2.82, "over_the_lowest_form_eV": {"r²SCAN": 0.1}}, {"form": "D", "Mg": {"height_A": -0.77, "neighbours_A": {"N": [2.07, 2.37], "Rh": [2.55, 2.67, 2.7, 2.74, 2.77]}, "next_atom_beyond_those_A": 2.79, "Voronoi_volume_A3": 14.1, "from_the_nearest_Rh_site_A": 0.48, "Bader_charge_e": 1.65}, "emptiest_Rh_site_before_it_was_emptied": {"height_A": -0.93, "neighbours_A": {"N": [2.14]}, "next_atom_beyond_those_A": 2.58, "Voronoi_volume_A3": 13.0}, "nearest_atom_to_that_site_now_A": 2.2, "Mg_to_that_A": 2.38, "over_the_lowest_form_eV": {"r²SCAN": 0.55}}, {"form": "E", "Mg": {"height_A": -0.88, "neighbours_A": {"N": [2.02]}, "next_atom_beyond_those_A": 2.66, "Voronoi_volume_A3": 14.5, "from_the_nearest_Rh_site_A": 0.08, "Bader_charge_e": 1.63}, "emptiest_Rh_site_before_it_was_emptied": {"height_A": -0.86, "neighbours_A": {"N": [2.24, 2.27]}, "next_atom_beyond_those_A": 2.58, "Voronoi_volume_A3": 12.8}, "nearest_atom_to_that_site_now_A": 2.26, "Mg_to_that_A": 2.69, "over_the_lowest_form_eV": {"r²SCAN": 1.01}}, {"form": "F", "Mg": {"height_A": -0.64, "neighbours_A": {"N": [2.12, 2.21]}, "next_atom_beyond_those_A": 2.54, "Voronoi_volume_A3": 14.0, "from_the_nearest_Rh_site_A": 0.59, "Bader_charge_e": 1.66}, "emptiest_Rh_site_before_it_was_emptied": {"height_A": -0.93, "neighbours_A": {"N": [2.0]}, "next_atom_beyond_those_A": 2.64, "Voronoi_volume_A3": 13.1}, "nearest_atom_to_that_site_now_A": 1.97, "Mg_to_that_A": 2.23, "over_the_lowest_form_eV": {"r²SCAN": 1.04}}], "lowest_form_over_the_lowest_state_of_Mg_here_eV": {"r²SCAN": 0.4, "PBEsol": 0.68, "RPBE": 0.31}, "main_hops": [{"hop": 1, "between_forms": ["F", "E"], "atoms_that_move_A": [["Mg", 2.18]], "Mg_at_the_top": {"height_A": -0.67, "neighbours_A": {"N": [2.05, 2.25], "Rh": [2.48, 2.54, 2.6]}, "next_atom_beyond_those_A": 2.88, "Voronoi_volume_A3": 15.3, "Bader_charge_e": 1.66}, "top_over_its_two_ends_eV": {"r²SCAN": [0.28, 0.31]}, "top_over_the_lowest_form_eV": {"r²SCAN": 1.32}}, {"hop": 2, "between_forms": ["D", "E"], "atoms_that_move_A": [["Rh", 2.28]], "Rh_at_the_top": {"height_A": -0.99, "neighbours_A": {"N": [1.96]}, "next_atom_beyond_those_A": 2.42, "Voronoi_volume_A3": 16.2, "Bader_charge_e": 0.06}, "top_over_its_two_ends_eV": {"r²SCAN": [1.39, 0.94]}, "top_over_the_lowest_form_eV": {"r²SCAN": 1.95}}], "lowest_route_along_[-101]": {"hops_in_a_repeat": 23, "repeat_A": {"[-101]": 5.37, "[1-21]": 9.31}, "highest_hop": 2, "migration_barrier_eV": {"r²SCAN": 1.95, "PBEsol": 2.14, "RPBE": 1.73}}, "lowest_route_along_[1-21]": {"hops_in_a_repeat": 23, "repeat_A": {"[-101]": 5.37, "[1-21]": 9.31}, "highest_hop": 2, "migration_barrier_eV": {"r²SCAN": 1.95, "PBEsol": 2.14, "RPBE": 1.73}}}, {"defect": "Mg as an interstitial, or on a site beside an interstitial Rh atom", "not_calculated": "The learned potential put this defect's forms, and any routes that it found, over 1 eV above another's."}], "result": {"in the perfect crystal": {"carried_in_r²SCAN_by": "Mg in place of Rh, with one Rh vacancy", "activation_energy_eV": {"r²SCAN": 3.59, "PBEsol": 3.92, "RPBE": 3.31}}, "along [-101]": {"carried_in_r²SCAN_by": "Mg in place of Rh, with one Rh vacancy", "activation_energy_eV": {"r²SCAN": 2.34, "PBEsol": 2.82, "RPBE": 2.03}}, "along [1-21]": {"carried_in_r²SCAN_by": "Mg in place of Rh, with one Rh vacancy", "activation_energy_eV": {"r²SCAN": 2.34, "PBEsol": 2.82, "RPBE": 2.03}}, "segregation_energy_eV_negative_if_bound": {"r²SCAN": -1.13, "PBEsol": -1.18, "RPBE": -1.05}, "easiest_top_over_the_lowest_state_in_the_perfect_crystal_eV": {"r²SCAN": 1.21, "PBEsol": 1.64, "RPBE": 0.98}, "easiest_direction_less_the_perfect_crystal_eV": {"r²SCAN": -1.25, "PBEsol": -1.1, "RPBE": -1.28}, "agreement": "The methods agree on the sign. In r²SCAN, PBEsol and RPBE the activation energy is lower along the interface. They span 0.18 eV, or 14% of the largest.", "with_the_segregation_energy_counted": {"about": "That difference plus the segregation energy is the change in the activation energy of the flux of Mg, while it's dilute and in equilibrium with the perfect crystal. A strongly bound one soon fills its sites, and then gains less.", "easiest_direction_less_the_perfect_crystal_eV": {"r²SCAN": -2.38, "PBEsol": -2.28, "RPBE": -2.33}, "agreement": "The methods agree on the sign. In r²SCAN, PBEsol and RPBE that flux has a lower activation energy along the interface. They span 0.10 eV, or 4% of the largest."}, "log10_rates": {"about": "The common logarithm of (kT/h) exp(−E/kT), per second, with that activation energy as E. The prefactor is assumed, and entropies and correlation are left out, so it may be off by a few powers of ten.", "at_100_C": {"easiest direction": {"r²SCAN": -18.7, "PBEsol": -25.2, "RPBE": -14.5, "spread": 10.7}, "perfect crystal": {"r²SCAN": -35.6, "PBEsol": -40.1, "RPBE": -31.8, "spread": 8.3}}, "at_400_C": {"easiest direction": {"r²SCAN": -4.4, "PBEsol": -8.0, "RPBE": -2.1, "spread": 5.9}, "perfect crystal": {"r²SCAN": -13.7, "PBEsol": -16.2, "RPBE": -11.6, "spread": 4.6}}}}, "structures": {"of": "Mg in place of Rh, with one Rh vacancy, at the interface, relaxed in r²SCAN", "cell_A": [[10.7495, 0.0, 0.0], [-5.3747, 9.3093, 0.0], [-5.3747, 3.1031, 21.6533]], "interface_at_z_A": 10.83, "symbols": "Ti Ti Ti Ti Ti Ti Ti Ti Ti Ti Ti Ti Ti N N N N N N N N N N N N N Rh Rh Rh Rh Rh Rh Rh Rh Rh Rh Rh Rh Rh Rh Rh Rh N N N N N N N N N N N N N Ti Ti Ti Ti Ti Ti Ti Ti Ti Ti Ti Ti Ti N N N N N N N N N N N N N Ti Ti Ti Ti Ti Ti Ti Ti Ti Ti Ti Ti Ti N N N N N N N N N N N N N Rh Rh Rh Rh Rh Rh Rh Rh Rh Rh Rh Rh Rh Rh Rh Rh Rh Rh Rh Rh Rh Rh Rh Rh Rh Rh Rh Rh Rh Rh Rh Rh Rh Rh Rh Rh Rh Rh Rh Rh Rh Rh Rh Rh Rh Rh Rh Rh Rh Rh Rh Rh Rh Rh Rh Rh Rh Rh Rh Rh Rh Rh Rh Rh Rh Rh Rh Rh Rh Rh Rh Rh Rh Rh Rh Rh Rh Rh Mg", "lowest_form_A": [[-1.63, 6.72, 17.83], [-3.73, 8.83, 17.93], [-4.52, 5.94, 17.79], [-5.84, 10.97, 17.79], [-6.61, 8.07, 17.83], [3.3, 5.22, 17.79], [-2.48, 3.81, 17.78], [-8.7, 10.27, 17.78], [1.26, 7.42, 17.79], [0.38, 4.55, 17.79], [5.37, 3.11, 17.78], [-0.82, 9.6, 17.79], [-2.95, 11.71, 17.83], [-3.28, 7.12, 18.84], [-5.44, 9.3, 18.84], [-6.2, 6.38, 18.72], [-7.46, 11.47, 18.85], [2.49, 8.59, 18.72], [1.65, 5.73, 18.67], [-4.15, 4.29, 18.85], [0.42, 10.74, 18.85], [-0.37, 7.92, 18.72], [-1.25, 5.03, 18.72], [3.7, 3.57, 18.72], [-2.47, 10.08, 18.84], [0.76, 2.89, 18.72], [-5.03, 3.46, 20.6], [-6.44, 5.83, 20.63], [-7.84, 8.12, 20.63], [-9.17, 10.39, 20.6], [-2.36, 3.34, 20.6], [-3.79, 5.76, 20.55], [-5.13, 8.16, 20.62], [-6.36, 10.42, 20.55], [0.4, 3.37, 20.63], [-1.06, 5.63, 20.63], [-2.45, 7.96, 20.62], [-3.61, 10.38, 20.62], [3.08, 3.44, 20.63], [1.65, 5.73, 20.65], [0.23, 7.99, 20.63], [-1.03, 10.32, 20.55], [-2.15, 2.13, 11.63], [-4.2, 4.34, 11.7], [0.36, 10.72, 11.69], [4.52, 6.43, 11.79], [3.64, 3.55, 11.81], [-2.54, 10.01, 11.69], [2.46, 8.64, 11.71], [1.63, 5.74, 11.84], [0.76, 2.85, 11.78], [-5.39, 9.28, 11.7], [-0.43, 7.88, 11.79], [-1.29, 5.06, 11.78], [-3.32, 7.17, 11.66], [-0.91, 3.35, 12.62], [-2.96, 5.52, 12.74], [6.96, 2.65, 12.68], [-4.99, 7.64, 12.73], [4.88, 4.75, 12.7], [4.08, 1.86, 12.72], [-7.01, 9.81, 12.67], [2.88, 6.95, 12.7], [2.0, 4.04, 12.72], [-4.17, 10.49, 12.72], [0.81, 9.06, 12.72], [-0.04, 6.22, 12.72], [-2.11, 8.34, 12.74], [-2.52, 3.82, 14.02], [-4.57, 5.97, 14.06], [5.34, 3.1, 14.04], [-6.64, 8.12, 14.05], [3.28, 5.26, 14.07], [2.44, 2.38, 14.07], [2.04, 10.28, 14.03], [1.22, 7.41, 14.07], [0.38, 4.53, 14.07], [-5.82, 10.97, 14.04], [-0.87, 9.56, 14.06], [-1.69, 6.69, 14.07], [-3.75, 8.83, 14.06], [-1.29, 5.02, 15.25], [-3.32, 7.18, 15.29], [-4.16, 4.29, 15.25], [-5.39, 9.3, 15.28], [-6.2, 6.44, 15.25], [3.7, 3.56, 15.25], [-7.48, 11.47, 15.23], [2.48, 8.62, 15.25], [1.63, 5.74, 15.25], [0.78, 2.86, 15.25], [0.4, 10.75, 15.24], [-0.44, 7.9, 15.26], [-2.52, 10.02, 15.29], [-2.92, 5.48, 16.47], [-4.97, 7.65, 16.49], [4.95, 4.77, 16.45], [-7.05, 9.8, 16.46], [2.88, 6.93, 16.43], [2.04, 4.06, 16.43], [-3.74, 2.63, 16.46], [0.81, 9.08, 16.45], [-0.02, 6.21, 16.43], [-0.86, 3.34, 16.45], [-1.25, 11.22, 16.47], [-2.1, 8.36, 16.5], [-4.16, 10.5, 16.49], [-3.71, 8.83, 1.16], [0.31, 1.86, 1.14], [-1.04, 4.21, 1.16], [-2.38, 6.53, 1.14], [-1.01, 8.84, 1.14], [2.99, 1.83, 1.14], [1.63, 4.16, 1.14], [0.33, 6.54, 1.14], [1.7, 8.84, 1.16], [5.7, 1.85, 1.16], [4.34, 4.14, 1.16], [3.04, 6.48, 1.14], [4.38, 8.83, 1.14], [8.38, 1.86, 1.16], [7.03, 4.17, 1.16], [5.7, 6.49, 1.14], [-2.35, 8.06, 3.33], [1.68, 1.07, 3.33], [0.34, 3.4, 3.34], [-1.0, 5.74, 3.35], [0.33, 8.05, 3.33], [4.36, 1.07, 3.34], [3.02, 3.39, 3.36], [1.68, 5.73, 3.34], [3.02, 8.05, 3.34], [7.05, 1.07, 3.35], [5.72, 3.4, 3.36], [4.37, 5.74, 3.34], [-5.04, 8.06, 3.33], [-1.01, 1.07, 3.34], [-2.35, 3.41, 3.34], [-3.69, 5.74, 3.34], [-1.0, 7.29, 5.54], [-2.34, 9.61, 5.55], [1.69, 2.61, 5.53], [0.35, 4.95, 5.53], [1.69, 7.28, 5.52], [0.35, 9.61, 5.54], [4.38, 2.62, 5.54], [3.05, 4.94, 5.52], [4.38, 7.28, 5.53], [3.03, 9.62, 5.55], [7.07, 2.62, 5.55], [5.73, 4.95, 5.53], [-3.68, 7.29, 5.55], [-5.04, 9.61, 5.55], [-1.0, 2.62, 5.52], [-2.34, 4.95, 5.55], [0.36, 6.5, 7.71], [-1.01, 8.85, 7.75], [3.08, 1.86, 7.74], [1.72, 4.16, 7.71], [3.04, 6.5, 7.7], [1.68, 8.84, 7.75], [5.75, 1.86, 7.78], [4.42, 4.2, 7.72], [5.74, 6.54, 7.73], [4.35, 8.85, 7.76], [8.43, 1.83, 7.74], [-3.63, 4.19, 7.75], [-2.32, 6.51, 7.74], [-3.7, 8.85, 7.73], [0.36, 1.82, 7.75], [-0.96, 4.13, 7.72], [1.7, 5.7, 9.86], [0.24, 8.0, 9.89], [-0.84, 10.45, 9.99], [3.16, 3.44, 9.88], [4.44, 5.81, 9.89], [2.97, 7.97, 9.86], [5.86, 3.48, 9.92], [-3.62, 5.72, 9.96], [-5.12, 8.26, 9.94], [-2.19, 3.28, 9.88], [-0.96, 5.64, 9.88], [-2.4, 8.03, 9.93], [-3.57, 10.39, 9.92], [0.45, 3.33, 9.86], [1.92, 10.32, 10.2]], "top_of_the_easiest_route_A": [[-1.63, 6.72, 17.83], [-3.73, 8.83, 17.93], [-4.52, 5.94, 17.79], [-5.84, 10.97, 17.79], [-6.61, 8.07, 17.83], [3.3, 5.22, 17.79], [-2.48, 3.81, 17.78], [-8.7, 10.27, 17.78], [1.26, 7.42, 17.79], [0.38, 4.55, 17.79], [5.37, 3.11, 17.78], [-0.82, 9.6, 17.79], [-2.95, 11.71, 17.83], [-3.28, 7.12, 18.84], [-5.44, 9.3, 18.84], [-6.2, 6.38, 18.72], [-7.46, 11.47, 18.85], [2.49, 8.59, 18.72], [1.65, 5.73, 18.67], [-4.15, 4.29, 18.85], [0.42, 10.74, 18.85], [-0.37, 7.92, 18.72], [-1.25, 5.03, 18.72], [3.7, 3.57, 18.72], [-2.47, 10.08, 18.84], [0.76, 2.89, 18.72], [-5.03, 3.46, 20.6], [-6.44, 5.83, 20.63], [-7.84, 8.12, 20.63], [-9.17, 10.39, 20.6], [-2.36, 3.34, 20.6], [-3.79, 5.76, 20.55], [-5.13, 8.16, 20.62], [-6.36, 10.42, 20.55], [0.4, 3.37, 20.63], [-1.06, 5.63, 20.63], [-2.45, 7.96, 20.62], [-3.61, 10.38, 20.62], [3.08, 3.44, 20.63], [1.65, 5.73, 20.65], [0.23, 7.99, 20.63], [-1.03, 10.32, 20.55], [-2.1, 2.13, 11.66], [-4.21, 4.31, 11.73], [0.35, 10.7, 11.75], [4.51, 6.42, 11.8], [3.63, 3.54, 11.8], [-2.57, 9.99, 11.72], [2.4, 8.57, 11.74], [1.59, 5.74, 11.82], [0.76, 2.87, 11.8], [-5.42, 9.29, 11.66], [-0.5, 7.89, 11.82], [-1.3, 5.06, 11.8], [-3.34, 7.15, 11.67], [-0.9, 3.37, 12.67], [-2.98, 5.51, 12.74], [6.97, 2.61, 12.63], [-5.01, 7.64, 12.73], [4.88, 4.73, 12.71], [4.05, 1.85, 12.67], [-7.07, 9.79, 12.67], [2.86, 6.92, 12.7], [1.99, 4.06, 12.72], [-4.2, 10.49, 12.72], [0.79, 9.06, 12.74], [-0.07, 6.22, 12.74], [-2.13, 8.35, 12.76], [-2.52, 3.81, 14.03], [-4.58, 5.97, 14.06], [5.34, 3.09, 14.04], [-6.65, 8.11, 14.05], [3.27, 5.24, 14.08], [2.43, 2.37, 14.07], [2.03, 10.26, 14.03], [1.2, 7.4, 14.09], [0.37, 4.53, 14.08], [-5.84, 10.96, 14.04], [-0.89, 9.55, 14.07], [-1.71, 6.68, 14.08], [-3.78, 8.82, 14.07], [-1.3, 5.01, 15.26], [-3.34, 7.16, 15.3], [-4.17, 4.28, 15.24], [-5.41, 9.29, 15.28], [-6.22, 6.42, 15.26], [3.69, 3.54, 15.26], [-7.49, 11.46, 15.23], [2.47, 8.6, 15.26], [1.62, 5.73, 15.25], [0.77, 2.85, 15.26], [0.39, 10.74, 15.24], [-0.45, 7.89, 15.28], [-2.54, 10.02, 15.29], [-2.92, 5.48, 16.47], [-4.98, 7.64, 16.5], [4.94, 4.76, 16.45], [-7.06, 9.79, 16.46], [2.87, 6.92, 16.43], [2.04, 4.05, 16.43], [-3.75, 2.62, 16.46], [0.8, 9.08, 16.45], [-0.03, 6.21, 16.44], [-0.86, 3.33, 16.45], [-1.26, 11.22, 16.47], [-2.1, 8.36, 16.5], [-4.16, 10.49, 16.49], [-3.7, 8.84, 1.16], [0.32, 1.86, 1.15], [-1.03, 4.22, 1.16], [-2.37, 6.54, 1.14], [-1.0, 8.85, 1.14], [3.0, 1.83, 1.14], [1.63, 4.17, 1.14], [0.33, 6.55, 1.13], [1.71, 8.85, 1.15], [5.71, 1.85, 1.15], [4.34, 4.15, 1.15], [3.05, 6.49, 1.13], [4.39, 8.84, 1.14], [8.4, 1.86, 1.16], [7.04, 4.18, 1.16], [5.7, 6.49, 1.14], [-2.33, 8.06, 3.32], [1.7, 1.07, 3.33], [0.36, 3.41, 3.35], [-0.99, 5.75, 3.35], [0.35, 8.07, 3.33], [4.38, 1.09, 3.32], [3.03, 3.42, 3.33], [1.69, 5.74, 3.34], [3.04, 8.06, 3.34], [7.07, 1.08, 3.34], [5.72, 3.42, 3.33], [4.38, 5.74, 3.32], [-5.02, 8.06, 3.33], [-0.99, 1.07, 3.34], [-2.33, 3.42, 3.34], [-3.67, 5.75, 3.33], [-0.96, 7.31, 5.55], [-2.31, 9.62, 5.53], [1.72, 2.62, 5.53], [0.37, 4.95, 5.52], [1.71, 7.3, 5.53], [0.37, 9.63, 5.52], [4.39, 2.65, 5.49], [3.06, 4.97, 5.52], [4.4, 7.3, 5.54], [3.06, 9.62, 5.54], [7.1, 2.65, 5.51], [5.75, 4.98, 5.52], [-3.64, 7.3, 5.55], [-4.99, 9.61, 5.54], [-0.98, 2.62, 5.53], [-2.31, 4.97, 5.54], [0.39, 6.5, 7.71], [-0.92, 8.9, 7.83], [3.11, 1.88, 7.71], [1.74, 4.17, 7.71], [3.05, 6.54, 7.71], [1.69, 8.89, 7.74], [5.76, 1.97, 7.61], [4.43, 4.24, 7.7], [5.78, 6.56, 7.72], [4.41, 8.84, 7.73], [8.45, 1.83, 7.74], [-3.59, 4.23, 7.74], [-2.25, 6.53, 7.74], [-3.58, 8.85, 7.74], [0.42, 1.82, 7.73], [-0.93, 4.14, 7.72], [1.79, 5.64, 9.84], [0.44, 10.32, 9.83], [3.23, 3.38, 9.87], [4.43, 5.85, 9.88], [3.03, 8.12, 9.86], [5.85, 3.62, 9.93], [-3.58, 5.81, 9.92], [-4.98, 8.15, 9.92], [-6.35, 10.34, 9.93], [-2.31, 3.22, 9.9], [-0.97, 5.55, 9.89], [-2.24, 8.03, 9.95], [-3.42, 10.38, 9.91], [0.48, 3.31, 9.88], [0.44, 7.81, 10.03]]}, "run_times": ["search for forms and paths on the learned potential PET-MAD, 14 runs (107 to 187 atoms): 2 to 2,742 s each on 8 vCPUs (AMD EPYC, Intel Xeon).", "search for forms and paths on the learned potential PET-MAD, 2 runs (186 to 188 atoms): 2,281 to 10,102 s each on 16 vCPUs (Intel Xeon).", "force constants on the learned potential PET-MAD, from which DFT's optimiser starts, 9 runs (186 to 187 atoms): 60 to 287 s each on 8 vCPUs (AMD EPYC, Intel Xeon).", "r²SCAN relaxations of forms, paths and saddles in the DFT code, 10 runs (186 to 187 atoms): 31 to 192 s each on one H100.", "r²SCAN single point, with a search for lower electronic states, in the DFT code, 17 runs (107 to 187 atoms): 36 to 88 s each on one H100.", "PBEsol stresses of the perfect crystal, for its lattice, in the DFT code (1 atoms): 6 s on 16 vCPUs (AMD EPYC).", "PBEsol single point, with a search for lower electronic states, in the DFT code, 7 runs (107 to 187 atoms): 23 to 59 s each on one H100.", "RPBE stresses of the perfect crystal, for its lattice, in the DFT code (1 atoms): 5 s on 16 vCPUs (AMD EPYC).", "RPBE single point, with a search for lower electronic states, in the DFT code, 7 runs (107 to 187 atoms): 23 to 44 s each on one H100.", "r²SCAN single point, with a search for lower electronic states, in the DFT code (187 atoms): 118 s on one H200.", "PBEsol single point, with a search for lower electronic states, in the DFT code, 2 runs (108 to 187 atoms): 21 to 64 s each on one H200.", "RPBE single point, with a search for lower electronic states, in the DFT code, 2 runs (108 to 187 atoms): 22 to 79 s each on one H200.", "r²SCAN relaxations of forms, paths and saddles in the DFT code, 8 runs (107 to 108 atoms): 260 to 722 s each on 8 vCPUs (AMD EPYC, AMD EPYC 9755, Intel Xeon, Intel Xeon 6975P-C)."]}